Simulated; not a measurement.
{"formula": "NiGaCr4Se8", "space_group": "F-43m", "property": "a calculation that gave no result", "of": {"calculation": "magnetocrystalline anisotropy", "settings": {"functional": "r2SCAN", "self-consistent": false}}, "method": {"name": "magnetocrystalline anisotropy, for the crystal as relaxed in r²SCAN", "program": "dft"}, "notes": ["The remaining notes are on the crystal's structure and ground state.", "r²SCAN's large moments can open a gap in a chalcogenide or pnictide of Fe, Co or Ni that is really a metal, as FeSe is, though a real gap may also be over twice as wide.", "r²SCAN can choose the wrong magnetic order, or give one to a crystal that really has none."], "caution": "The crystal's structure or ground state is in some doubt; see the notes after the results.", "structure": {"cell": {"a": 10.452}, "sites": [["Ni", "4a", 0, 0, 0], ["Ga", "4c", 0.25, 0.25, 0.25], ["Cr", "16e", 0.6301, 0.6301, 0.6301], ["Se", "16e", 0.3843, 0.3843, 0.3843], ["Se", "16e", 0.8699, 0.8699, 0.8699]], "relaxed_in": "r²SCAN", "starting_structure": "a guess, made by putting other elements into another crystal's structure, and relaxing or resizing it with learned potentials"}, "ground_state": {"method": "r²SCAN", "program": "dft", "energy_above_hull_meV_per_atom": 1, "magnetic_order": "antiferromagnetic"}, "notes_on_the_results": {"notes": ["The anisotropy is not settled, since spin–orbit coupling cants the spins or mixes the levels too strongly for second variation to hold. Second variation gives K = −0.61 MJ/m³, which isn't given as a value. Spin–orbit coupling is added to the collinear state by second variation. In r²SCAN the spin moments within atomic spheres are Ni ±0.94, Cr ±2.89, Se1 ±0.08, Se2 ±0.06 μB. The magnetic atoms are taken to be those of Ni and Cr. Without spin–orbit coupling, and on a rough k-mesh, the gap is about 0.3 eV. The finest k-mesh has 256 points, with 301 empty bands and a smearing of 0.05 eV.", "The remaining notes are on the crystal's structure and ground state.", "In its magnetic order, a distortion strains the crystal by up to 1.8% and shifts atoms by up to 0.07 Å, which is averaged out in the structure that is given."]}, "run_times": {"this_calculation": ["r²SCAN single point with force-theorem magnetic anisotropy, 2 runs (28 atoms, 32 k-points, spin-polarised): 3.9 min and 16 min (256-point k-mesh for the non-self-consistent bands) on 16 vCPUs (AMD EPYC).", "pymatgen, Ewald sums of magnetic dipoles: 1 s on 4 vCPUs (Intel Xeon).", "Together these used 5.2 vCPU-hours."]}}